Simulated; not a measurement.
{"property": "nucleation of a metal on a surface: a small cluster, flat against heaped", "metal": "Fe", "atoms": 5, "substrate": "α-cristobalite SiO₂(101) with 4.9 F per nm²", "series": ["Fe clusters on α-cristobalite SiO₂(101) with 4.9 F per nm², by the number of atoms", "Clusters of 5 atoms on α-cristobalite SiO₂(101) with 4.9 F per nm², by the metal", "Clusters of 5 Fe atoms, by the substrate"], "slab": "The slab was cut from the bulk crystal, with two sheets of tetrahedra. Its lowest layers are held at the bulk's places, and their cut bonds are capped with H. Its top was annealed with the learned potential PET-MAD-S 1.6, and r²SCAN+rVV10 then chose among several forms. Its cell has 104 atoms.", "method": "Plane-wave PAW DFT, with a dipole correction, a 2×2 k-mesh and 0.03 eV of Gaussian smearing, from which the energies are extrapolated to none. r²SCAN+rVV10 (cutoff 570 eV) chose the structures. PBEsol (510 eV) and rev-vdW-DF2 (510 eV) relaxed those again wherever they give a value, with no wider search. All are on r²SCAN+rVV10's lattice. In the DFT code each final energy had a search for lower electronic states with collinear spins, which doesn't try every magnetic order. There is no spin–orbit, zero-point or thermal term, and no vibrations were calculated. The free atom is in each method's lowest state, which needn't be the real atom's.", "search": "The learned potentials PET-MAD-S v1.6.0 and PET-OMat-S v1.0.0 (with D3) and a third one relaxed 566 random, grown and altered starts, some of them as deep as the lone adatom, and any that split or came within 4.3 Å of its periodic image was dropped. r²SCAN+rVV10 at 450 eV on a 1×1 k-mesh shifted off Γ began to relax 31 of their low structures, and went on with 17, of which 3 had the full settings. A potential also chose some of the relaxations' steps, but every structure here ends on DFT's own forces (at most 0.06 eV/Å, or 0.08 in the other relaxed methods).", "definitions": "A cluster is heaped if an atom sits on top of others, or stands over 1.2 Å above one and clearly further from the slab, so an upright one counts. Any other is called flat, and can be tilted, puckered or even three-dimensional. Either may be a saddle. One under which a bond of the slab has parted counts apart, as reacted. Reactions, alloying and defects weren't searched for. But for their difference, the energies are of the lower of flat and heaped, and a positive binding is a gain.", "known_errors": "This method missed our own marks against measurements. In r²SCAN+rVV10, dimers' binding on metals had a median error of 47% (0.09 eV; always guessing the measured median gives 34%), too strong in 6 of 14, with the right sign in 10 of 11 changes over 0.1 eV. Lone atoms' binding, nearly all on metals, had a median error of 26% (0.53 eV; always guessing the measured median gives 15%), too strong in 21 of 26, with the right sign in 48 of 62 changes over 0.1 eV. Whether the flat cluster of six is the lower gave the observed wetting in 50 of 59 pairs, and wrongly said 'wets' in 9 and 'does not wet' in 0, while guessing that metals alone are wetted gets 50. No nitride, silica or passivated face was among these. A search of twice the effort from another seed, on 25 random pairs of this sort, ended over 0.1 eV lower for 8 of 129 structures and as much higher for 1 (by at most 1.2 eV, or 11% of that one's binding against free atoms). It found 6 forms that the first hadn't, and missed 3. With a denser mesh (and a metal one layer thicker) or a wider sheet, the binding per atom of 12 clusters of four against free atoms moved by at most 0.09 eV (2%). Heaped less flat moved by at most 0.11 eV (10% of its mean size), but for one case whose new search missed the lowest heap, by 2.0 eV.", "doubts": ["Some of these results are doubtful; see the notes after them."], "energies_eV": {"binding per atom, against lone adatoms": {"r²SCAN+rVV10": 2.18, "PBEsol": 2.93, "rev-vdW-DF2": 2.42}, "binding of the last atom, against a lone adatom": {"r²SCAN+rVV10": 3.14, "PBEsol": 3.79, "rev-vdW-DF2": 3.27}, "energy per atom over the bulk metal": {"r²SCAN+rVV10": 2.52, "PBEsol": 2.64, "rev-vdW-DF2": 2.45}, "binding per atom, against free atoms": {"r²SCAN+rVV10": 2.37, "PBEsol": 3.02, "rev-vdW-DF2": 2.58}, "binding against two clusters, of 3 and 2 atoms": {"r²SCAN+rVV10": 3.97, "PBEsol": 4.24, "rev-vdW-DF2": 4.22}}, "agreement_on_the_sign": {"binding per atom, against lone adatoms": "all 3 methods agree"}, "forms_not_found": {"flat": "Of the flat structures that r²SCAN+rVV10 followed, 12 became heaped."}, "reacted_over_the_lowest_intact_in_r²SCAN+rVV10_eV": -0.5, "structures_in_r²SCAN+rVV10": {"surface_cell_ang": [[12.86, 0.0], [-2.05, 12.69]], "heaped": {"shape": "three-dimensional", "raised_atoms": 2, "distances_between_neighbours_ang": [2.27, 2.3, 2.31, 2.35, 2.35, 2.35, 2.39, 2.42, 2.52], "each_atom's_nearest_in_the_slab_ang": ["F 2.09", "O 2.04", "F 2.21", "F 3.67", "Si 4.33"], "heights_over_the_clean_slab's_highest_atom_but_H_ang": [0.91, 0.48, 1.08, 1.97, 2.81], "largest_move_of_a_slab_atom_but_H_ang": 1.5, "bader_charge_e": 0.95, "atoms'_Hirshfeld_moments_muB": [3.1, 2.8, 3.0, 3.4, 3.6], "moment_of_the_cell_muB": 16.0, "highest_filled_and_lowest_empty_level_on_the_mesh_from_the_vacuum_eV": [-4.33, -3.65], "binding_within_the_cluster_lifted_off_and_frozen_eV": 10.83, "binding_of_that_frozen_cluster_to_the_slab_eV": 1.01, "distance_to_its_periodic_image_ang": 9.6, "atoms_from_its_middle_ang": ["Fe -1.75 -0.52 -0.54", "Fe -0.08 0.95 -0.97", "Fe 0.57 -1.18 -0.37", "Fe 1.68 0.69 0.52", "Fe -0.42 0.06 1.36"], "nearest_slab_atoms_ang": ["O -0.46 1.74 -2.80", "F -3.16 -0.49 -2.08", "F 1.68 -2.78 -1.41", "Si -1.86 0.60 -2.68", "O 0.77 -1.51 -3.39", "Si 2.03 -2.37 -2.94", "Si 0.51 2.47 -3.86", "F -1.83 -3.57 -1.90"]}, "reacted": {"shape": "three-dimensional", "distances_between_neighbours_ang": [2.33, 2.33, 2.34, 2.35, 2.35, 2.35, 2.36, 2.4, 2.4], "each_atom's_nearest_in_the_slab_ang": ["F 3.69", "F 2.19, Si 2.49", "F 2.17", "Si 3.28", "F 1.78"], "heights_over_the_clean_slab's_highest_atom_but_H_ang": [2.48, 0.33, 0.98, 1.32, 0.57], "slab_bonds_parted": {"F–Si": 1}, "largest_move_of_a_slab_atom_but_H_ang": 2.97, "bader_charge_e": 1.17, "atoms'_Hirshfeld_moments_muB": [3.4, 2.8, 3.2, 3.5, 2.9], "moment_of_the_cell_muB": 16.0, "highest_filled_and_lowest_empty_level_on_the_mesh_from_the_vacuum_eV": [-4.3, -3.49], "distance_to_its_periodic_image_ang": 9.1, "atoms_from_its_middle_ang": ["Fe 0.18 0.10 1.34", "Fe 1.07 -0.02 -0.81", "Fe -0.06 1.91 -0.15", "Fe 0.07 -1.92 0.18", "Fe -1.27 -0.07 -0.56"], "nearest_slab_atoms_ang": ["F -3.03 0.06 -0.46", "F -0.42 3.81 -1.12", "F 3.17 0.43 -1.25", "Si -0.28 -0.62 -2.81", "O -1.81 -1.03 -3.34", "O 0.61 -1.95 -3.25", "O 2.22 1.99 -3.03", "Si 3.51 1.11 -2.67", "O 0.21 0.49 -3.97"]}}, "lone_adatom": {"binding_against_the_free_atom_eV": {"r²SCAN+rVV10": 0.19, "PBEsol": 0.09, "rev-vdW-DF2": 0.16}, "in_r²SCAN+rVV10": {"each_atom's_nearest_in_the_slab_ang": ["F 2.97"], "heights_over_the_clean_slab's_highest_atom_but_H_ang": [1.35], "largest_move_of_a_slab_atom_but_H_ang": 0.04, "bader_charge_e": 0.09, "atoms'_Hirshfeld_moments_muB": [4.0], "moment_of_the_cell_muB": 4.0, "highest_filled_and_lowest_empty_level_on_the_mesh_from_the_vacuum_eV": [-4.61, -3.46]}}, "free_atom's_unpaired_electrons": {"r²SCAN+rVV10": 4.0, "PBEsol": 4.0, "rev-vdW-DF2": 4.0, "HSE06+D3(BJ)": 4.0}, "bulk_metal_cohesive_energy_eV": {"r²SCAN+rVV10": 4.88, "PBEsol": 5.66, "rev-vdW-DF2": 5.03}, "clean_slab_in_r²SCAN+rVV10": {"band_edges_from_the_vacuum_on_a_2x2_mesh_through_Gamma_eV": [-9.39, -2.32]}, "other_runs": "Those of the lone adatom, the clean slab and the other references are in this pair's record of two atoms, and each smaller cluster's in its own.", "notes_on_the_results": {"doubts": ["With 2, 3, 4 and 5 Fe a reacted structure lies lower in r²SCAN+rVV10, so the intact ones that the energies use are only metastable."]}, "run_times": ["relaxations with a learned potential, and not DFT, 4 runs (109 atoms): 1 to 24 s each on one shared H100.", "search for a cluster's structures on the learned potential PET-MAD-S v1.6.0 (109 atoms): 1,120 s on 8 vCPUs (AMD EPYC).", "search for a cluster's structures on the learned potential PET-OMat-S v1.0.0 (109 atoms): 746 s on 8 vCPUs (AMD EPYC).", "r²SCAN+rVV10 points of a first look at a cluster (first steps chosen on PET-OMat-S v1.0.0, corrected to them), in the DFT code, 17 runs (109 atoms): 240 to 1,109 s each on 8 vCPUs (AMD EPYC, AMD EPYC 9755, Intel Xeon).", "r²SCAN+rVV10 points of a first look at a cluster, in the DFT code, 6 runs (109 atoms): 139 to 557 s each on 8 vCPUs (AMD EPYC, AMD EPYC 9755, Intel Xeon).", "r²SCAN+rVV10 points of a first look at a cluster (first steps chosen on PET-MAD-S v1.6.0, corrected to them), in the DFT code, 8 runs (109 atoms): 175 to 601 s each on 8 vCPUs (AMD EPYC, AMD EPYC 9755, Intel Xeon).", "r²SCAN+rVV10 points that relax a cluster (first steps chosen on PET-OMat-S v1.0.0, corrected to them), in the DFT code, 10 runs (109 atoms): 1,529 to 6,084 s each on 8 vCPUs (AMD EPYC, Intel Xeon).", "r²SCAN+rVV10 points that relax a cluster, in the DFT code, 5 runs (109 atoms): 133 to 713 s each on 8 vCPUs (AMD EPYC, Intel Xeon).", "r²SCAN+rVV10 points that relax a cluster, with the search for lower states, in the DFT code, 3 runs (109 atoms): 625 to 2,607 s each on 16 vCPUs (AMD EPYC, Intel Xeon).", "search for a cluster's structures at the lone adatom's depth, on the learned potential PET-MAD-S v1.6.0 (109 atoms): 229 s on 16 vCPUs (AMD EPYC).", "search for a cluster's structures at the lone adatom's depth, on the learned potential PET-OMat-S v1.0.0 (109 atoms): 217 s on 16 vCPUs (Intel Xeon).", "r²SCAN+rVV10 points that relax a cluster (first steps chosen on PET-MAD-S v1.6.0, corrected to them), in the DFT code, 2 runs (109 atoms): 1,079 to 2,274 s each on 8 vCPUs (AMD EPYC, Intel Xeon).", "PBEsol points that relax a cluster, with the search for lower states, in the DFT code (109 atoms): 959 s on 16 vCPUs (Intel Xeon).", "rev-vdW-DF2 points that relax a cluster, with the search for lower states, in the DFT code (109 atoms): 1,653 s on 16 vCPUs (AMD EPYC).", "r²SCAN+rVV10 single points of a cluster lifted off its slab, with the search for lower states, in the DFT code (5 atoms): 985 s on 8 vCPUs (Intel Xeon)."]}